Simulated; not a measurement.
{"formula": "Rb2EuI4", "space_group": "Pbam", "property": "Bader charges", "method": {"name": "r²SCAN+rVV10, with Bader's analysis of the density", "program": "our DFT code", "known_error": "In our tests on over 100 crystals, our DFT code's and VASP's mean charges of an element differed by 0.01 e in the median, and by about 0.3 e at most, in perchlorates, where our DFT code's match a calculation with all the electrons."}, "notes": ["A Bader charge is not an oxidation state: in a salt it's usually smaller, and in an alloy it also counts how the atoms share the space.", "Our own script averages the atoms' charges, and gives any maximum of the density on a bond between two like atoms of a non-metal or metalloid to those atoms.", "The values leave out spin–orbit coupling.", "The remaining notes are on the crystal's structure and ground state.", "r²SCAN can make the volume of a compound of divalent Eu 5% too small.", "r²SCAN puts europium's filled 4f states too high, so the real gap may be much wider than r²SCAN's.", "With spin–orbit coupling a gap in r²SCAN+rVV10 is usually too narrow, so it needn't be nearer the real one than the gap without.", "r²SCAN+rVV10 can choose the wrong magnetic order, or give one to a crystal that really has none."], "caution": "The crystal's structure or ground state is in some doubt; see the notes after the results.", "values": {"mean_charges_e": {"Rb": 0.83, "Eu": 1.48, "I": -0.79}, "mean_basin_volumes_Å3": {"Rb": 29.4, "Eu": 22.9, "I": 56.5}}, "structure": {"cell": {"a": 9.085, "b": 14.446, "c": 4.954}, "sites": [["Rb", "4g", 0.0866, 0.3214, 0], ["Eu", "2b", 0, 0, 0.5], ["I", "4g", 0.2254, 0.053, 0], ["I", "4h", 0.1312, 0.7947, 0.5]], "relaxed_in": "r²SCAN+rVV10", "starting_structure": "a guess, made by putting other elements into another crystal's structure, and relaxing or resizing it with learned potentials"}, "ground_state": {"method": "r²SCAN+rVV10", "program": "our DFT code", "energy_above_hull_meV_per_atom": 7, "magnetic_order": "ferromagnetic", "kind_of_order_is_decided_in_this_method": false}, "notes_on_the_results": {"notes": ["The basins leave out 5% of the cell, where the density is under 0.001 electrons per bohr³.", "The remaining notes are on the crystal's structure and ground state.", "The magnetic order is undecided, since the lowest states are too close to rank with confidence.", "The gap depends on the order: in r²SCAN+rVV10 and on the same k-points, another state, with opposed spins and no net moment, has a gap that is 0.08 eV wider."]}, "run_times": {"this_property": ["Our DFT code, r²SCAN+rVV10 single point with Bader charges (14 atoms, 64 k-points, spin-polarised): 1.9 min on 16 vCPUs (Intel Xeon)."]}}